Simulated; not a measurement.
{"formula": "Sc3CoIr2Sn3", "space_group": "P-62m", "property": "Bader charges", "method": {"name": "r²SCAN, with Bader's analysis of the density", "program": "our DFT code", "known_error": "In our tests on over 100 crystals, our DFT code's and VASP's mean charges of an element differed by 0.01 e in the median, and by about 0.3 e at most, in perchlorates, where our DFT code's match a calculation with all the electrons."}, "notes": ["A Bader charge is not an oxidation state: in a salt it's usually smaller, and in an alloy it also counts how the atoms share the space.", "Our own script averages the atoms' charges, and gives any maximum of the density on a bond between two like atoms of a non-metal or metalloid to those atoms.", "Electrons between the atoms, as in an electride, count as an atom's unless the density has a maximum there.", "The values leave out spin–orbit coupling.", "The remaining notes are on the crystal's structure and ground state.", "r²SCAN can give a metal moments that are too large, or that the real one lacks, and can choose the wrong order."], "caution": "The crystal's structure or ground state is in some doubt; see the notes after the results.", "values": {"mean_charges_e": {"Sc": 1.59, "Co": -0.74, "Ir": -1.82, "Sn": -0.12}, "mean_basin_volumes_Å3": {"Sc": 10.6, "Co": 15.7, "Ir": 25.6, "Sn": 21.3}}, "structure": {"cell": {"a": 7.546, "c": 3.295}, "sites": [["Sc", "3f", 0.3948, 0, 0], ["Co", "1a", 0, 0, 0], ["Ir", "2d", "1/3", "2/3", 0.5], ["Sn", "3g", 0.7307, 0, 0.5]], "relaxed_in": "r²SCAN", "starting_structure": "a guess, made by putting other elements into another crystal's structure, and relaxing or resizing it with learned potentials"}, "ground_state": {"method": "r²SCAN", "program": "our DFT code", "energy_above_hull_meV_per_atom": 0, "magnetic_order": "antiferromagnetic", "kind_of_order_is_decided_in_this_method": false}, "notes_on_the_results": {"notes": ["The remaining notes are on the crystal's structure and ground state.", "The magnetic order is undecided, since the lowest states are too close to rank with confidence."]}, "run_times": {"this_property": ["Our DFT code, r²SCAN single point with Bader charges (18 atoms, 360 k-points, spin-polarised): 93 s on 16 vCPUs (AMD EPYC)."]}}